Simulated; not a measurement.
{"subject": "Diffusion of N as an interstitial along the coincidence interface of RuAl(110) with O-terminated α-quartz SiO2(0001)", "series": ["Interstitials diffusing along the coincidence interface of RuAl(110) with O-terminated α-quartz SiO2(0001), in which the moving element changes", "Diffusion of N as an interstitial along interfaces of RuAl (CsCl type), in which the liner or cap changes"], "method": "Plane-wave PAW r²SCAN, at a cutoff of 540 eV, with no spin–orbit coupling, zero-point energy, tunnelling or entropy. The periodic cell has 234 sites and one defect, 8.4 Å from its images. Its size is fixed, as are the atoms at its second interface, 13.8 Å away through the RuAl and 10.7 Å on the other side. The perfect crystal's cell has 128 sites, and meshes that are about as dense. A learned potential proposed the defect's forms and the hops between them, some of several atoms at once, from 4.5 Å into the RuAl, where heights are negative, to 1.0 Å beyond the interface. The guest wasn't tried on the sites of the SiO2 or inside that, where it may lie lower. An optimiser of ours then relaxed on r²SCAN's forces the forms that might be lowest, and the forms and saddles of the lowest routes, aiming at 0.03 eV/Å, on 3 k-points and with a Gaussian smearing of 0.25 eV. Those runs had no spin. Hops in which atoms pass from site to site in a ring round the cell, or that take an antisite about half its width from the rest of the defect, were left out. Each relaxed hop was traced from end to end, in steps that move no atom by more than about 1 Å, so a short one may have no points but its ends and its top. No frequencies were calculated. Each energy is a single point on 19 k-points, with a search for lower electronic states, extrapolated from a smearing of 0.15 eV. There the program solves a few k-points and interpolates to the rest, and the search's trials take a coarser mesh. The other methods are such single points on r²SCAN's deciding structures, on 19 k-points, scaled to their own volume of RuAl: PBEsol (510 eV, lengths × 0.9975) and RPBE (510 eV, lengths × 1.0131). Lengths, charges and moments are r²SCAN's. A route is a chain of hops that carries N on without end, at least partly along the named direction, and its migration barrier is its highest point over that defect's lowest form. Each migration barrier counts from the lowest state in its own cell, so where the interface binds the mover it can have a higher one than the crystal and still carry more.", "known_errors": "In random cases without a gap, a second search, twice as hard and on another potential, changed the easiest direction's value by 0.03 eV on average (2% of the mean value), and by over 0.1 eV in 4 of 32, and the other direction's by 0.02 eV on average (1% of the mean value), and by over 0.1 eV in 3 of 32. In tests, mostly of metals' grain boundaries, a new search in a cell of about twice the area changed the easiest direction's value by 0.15 eV on average (8% of the mean value), and by over 0.1 eV in 7 of 12, and the other direction's by 0.13 eV on average (6% of the mean value), and by over 0.1 eV in 3 of 11. One ordered boundary or interface at 0 K isn't a real one, which is more disordered and has many routes.", "lab_check": "This sort missed its lab check, of activation energies along wires' interfaces. Differences between liners or caps were off by 0.39 eV, or 128% of their measured size. Real liners and caps are often amorphous, and ours are crystals.", "clean_interface": {"method": "r²SCAN", "surface_cells_of_wire_and_partner": [10, 6], "angle_between_their_shortest_lattice_vectors_deg": 0.0, "wire_strain_percent": 0, "partner_principal_strains_percent": [1.1, -1.0], "wire_thickness_A": 13.8, "partner_thickness_A": 10.7, "wire_atoms_in_a_full_layer": 20, "wire_atoms_added_at_the_interface": 12, "wires_outer_layers": [{"atoms": 12, "spacing_from_the_partners_first_layer_A": 1.12}], "pairs_across_the_interface": {"Al-O": {"shortest_A": 1.73, "within_2.24_A": {"pairs_per_nm2": 15.1, "mean_A": 1.89}}, "Al-Si": {"shortest_A": 2.64, "within_2.78_A": {"pairs_per_nm2": 0.8, "mean_A": 2.64}}, "Ru-O": {"shortest_A": 2.17, "within_2.54_A": {"pairs_per_nm2": 1.6, "mean_A": 2.18}}, "Ru-Si": {"shortest_A": 3.04, "within_3.08_A": {"pairs_per_nm2": 0.8, "mean_A": 3.04}}}, "work_of_separation_J_m2": 6.27, "parted_face": "The faces keep the interface's own arrangement or number of atoms, so they aren't both perfect.", "work_of_adhesion_against_a_perfect_face_J_m2": 5.44, "work_of_parting_one_layer_within_the_wire_J_m2": 3.55, "bonds_that_the_partners_bare_face_formed_A": {"O-O": [1.61, 1.61, 1.61, 1.61, 1.61, 1.62]}, "partner": "Every layer of it has distorted, by 0.17 to 1.03 Å.", "doubts": ["Some of these results are doubtful; see the notes after them."], "found_by": "learned potentials' searches over translations and the number of the wire's formula units, with the lowest forms relaxed in r²SCAN. The orientation and termination were chosen, and the interface was kept sharp.", "antisites": "The clean interface already has Ru on sites of the crystal's Al (2.4 to 2.6 Å from the plane). Sites here are named by their atoms in the clean cell. So a guest or vacancy in such an atom's place is really on the other sublattice, and its binding includes that antisite's removal, while the other element in its place restores the crystal's order.", "notes_on_the_results": {"doubts": ["It has an electronic state 0.10 eV a cell below the one in which it was relaxed."]}}, "doubts": ["Some of these results are doubtful; see the notes after them."], "in_the_perfect_crystal": [{"defect": "N as an interstitial", "searched": {"PET-MAD": {"starts": 23, "forms": 2, "paths": 15}, "r²SCAN": {"forms": 2, "paths": 1}}, "forms": [{"form": "A", "N": {"neighbours_A": {"Al": [1.83, 1.83], "Ru": [2.1, 2.1, 2.1, 2.1]}, "next_atom_beyond_those_A": 3.36, "Voronoi_volume_A3": 8.0, "Bader_charge_e": -1.76}, "over_the_lowest_form_eV": {"r²SCAN": 0.0}}, {"form": "B", "N": {"neighbours_A": {"Ru": [1.79, 1.79], "Al": [2.21, 2.21, 2.21, 2.21]}, "next_atom_beyond_those_A": 3.33, "Voronoi_volume_A3": 8.7, "Bader_charge_e": -1.59}, "over_the_lowest_form_eV": {"r²SCAN": 1.58}}], "main_hops": [{"hop": 1, "between_forms": ["A", "B"], "atoms_that_move_A": [["N", 1.49]], "N_at_the_top": {"neighbours_A": {"Ru": [1.83, 1.83], "Al": [1.97, 1.97]}, "next_atom_beyond_those_A": 2.59, "Voronoi_volume_A3": 8.9, "Bader_charge_e": -1.58}, "top_over_its_two_ends_eV": {"r²SCAN": [1.97, 0.39]}, "top_over_the_lowest_form_eV": {"r²SCAN": 1.97}}], "lowest_route_in_any_direction": {"hops_in_a_repeat": 2, "repeat_A": 2.98, "highest_hop": 1, "migration_barrier_eV": {"r²SCAN": 1.97, "PBEsol": 1.8, "RPBE": 1.64}}}], "at_the_interface": [{"defect": "N as an interstitial", "searched": {"PET-MAD": {"starts": 224, "forms": 130, "paths": 443}, "r²SCAN": {"forms": 22, "paths": 17, "further_tops_looked_at": 20}}, "forms": [{"form": "A", "N": {"height_A": -0.32, "neighbours_A": {"Al": [1.86, 1.87], "Ru": [2.0, 2.16]}, "next_atom_beyond_those_A": 2.87, "Voronoi_volume_A3": 12.0, "Bader_charge_e": -1.79, "moment_muB": 0.02}, "over_the_lowest_form_eV": {"r²SCAN": 0.0}}, {"form": "B", "N": {"height_A": -0.32, "neighbours_A": {"Al": [1.87, 1.87], "Ru": [1.99, 2.16]}, "next_atom_beyond_those_A": 2.87, "Voronoi_volume_A3": 11.9, "Bader_charge_e": -1.78, "moment_muB": -0.0}, "atoms_between_sites": ["N", "O"], "host_atoms_well_off_their_sites": 1, "over_the_lowest_form_eV": {"r²SCAN": 0.06}}, {"form": "C", "N": {"height_A": -0.35, "neighbours_A": {"Al": [1.82, 1.84], "Ru": [2.02, 2.18]}, "next_atom_beyond_those_A": 2.93, "Voronoi_volume_A3": 12.6, "Bader_charge_e": -1.81, "moment_muB": -0.01}, "over_the_lowest_form_eV": {"r²SCAN": 0.07}}, {"form": "D", "N": {"height_A": -1.4, "neighbours_A": {"Al": [1.79], "Ru": [1.92, 1.98, 1.99]}, "next_atom_beyond_those_A": 2.7, "Voronoi_volume_A3": 11.4, "Bader_charge_e": -1.37, "moment_muB": 0.0}, "atoms_between_sites": ["Al", "N"], "over_the_lowest_form_eV": {"r²SCAN": 0.21}}, {"form": "E", "N": {"height_A": -1.18, "neighbours_A": {"Al": [1.89, 1.97], "Ru": [2.08, 2.12, 2.21]}, "next_atom_beyond_those_A": 2.8, "Voronoi_volume_A3": 11.9, "Bader_charge_e": -1.64, "moment_muB": -0.01}, "atoms_between_sites": ["Al", "N"], "host_atoms_well_off_their_sites": 1, "over_the_lowest_form_eV": {"r²SCAN": 0.87}}, {"form": "F", "N": {"height_A": -0.73, "neighbours_A": {"Al": [1.86, 1.9, 1.97], "Ru": [2.19]}, "next_atom_beyond_those_A": 2.9, "Voronoi_volume_A3": 12.2, "Bader_charge_e": -2.1, "moment_muB": 0.0}, "atoms_between_sites": ["N", "O"], "host_atoms_well_off_their_sites": 1, "over_the_lowest_form_eV": {"r²SCAN": 0.94}}, {"form": "G", "N": {"height_A": -1.43, "neighbours_A": {"Al": [1.87], "Ru": [1.95, 1.98, 2.01, 2.03]}, "next_atom_beyond_those_A": 2.86, "Voronoi_volume_A3": 10.0, "Bader_charge_e": -1.37, "moment_muB": 0.02}, "over_the_lowest_form_eV": {"r²SCAN": 1.25}}, {"form": "H", "N": {"height_A": -1.4, "neighbours_A": {"Al": [1.87], "Ru": [1.92, 1.93, 2.07, 2.16]}, "next_atom_beyond_those_A": 2.59, "Voronoi_volume_A3": 10.0, "Bader_charge_e": -1.31, "moment_muB": 0.01}, "atoms_between_sites": ["Al", "N"], "host_atoms_well_off_their_sites": 1, "over_the_lowest_form_eV": {"r²SCAN": 1.26}}, {"form": "I", "N": {"height_A": -1.6, "neighbours_A": {"Al": [1.89, 1.91], "Ru": [2.01, 2.16, 2.36]}, "next_atom_beyond_those_A": 2.57, "Voronoi_volume_A3": 11.1, "Bader_charge_e": -1.7, "moment_muB": -0.01}, "over_the_lowest_form_eV": {"r²SCAN": 1.36}}, {"form": "J", "N": {"height_A": -0.91, "neighbours_A": {"Al": [1.84, 1.85, 2.07], "Ru": [2.07]}, "next_atom_beyond_those_A": 2.76, "Voronoi_volume_A3": 12.6, "Bader_charge_e": -2.07, "moment_muB": -0.0}, "over_the_lowest_form_eV": {"r²SCAN": 1.82}}], "main_hops": [{"hop": 1, "between_forms": ["G", "H"], "atoms_that_move_A": [["N", 1.45]], "N_at_the_top": {"height_A": -1.42, "neighbours_A": {"Al": [1.86], "Ru": [1.95, 1.97]}, "next_atom_beyond_those_A": 2.19, "Voronoi_volume_A3": 10.6, "Bader_charge_e": -1.32, "moment_muB": -0.01}, "top_over_its_two_ends_eV": {"r²SCAN": [0.68, 0.68]}, "top_over_the_lowest_form_eV": {"r²SCAN": 1.93}}, {"hop": 2, "between_forms": ["F", "J"], "atoms_that_move_A": [["N", 2.55], ["O", 0.92]], "N_at_the_top": {"height_A": -1.29, "neighbours_A": {"Al": [1.88, 1.97, 2.13, 2.31], "Ru": [2.11]}, "next_atom_beyond_those_A": 2.65, "Voronoi_volume_A3": 11.7, "Bader_charge_e": -2.11, "moment_muB": 0.0}, "top_over_its_two_ends_eV": {"r²SCAN": [1.07, 0.19]}, "top_over_the_lowest_form_eV": {"r²SCAN": 2.01}}, {"hop": 3, "between_forms": ["D", "I"], "atoms_that_move_A": [["N", 2.3]], "N_at_the_top": {"height_A": -1.32, "neighbours_A": {"Ru": [1.96, 2.06], "Al": [1.98, 2.2, 2.26], "O": [2.52]}, "next_atom_beyond_those_A": 2.86, "Voronoi_volume_A3": 10.6, "Bader_charge_e": -1.67, "moment_muB": -0.01}, "top_over_its_two_ends_eV": {"r²SCAN": [1.82, 0.67]}, "top_over_the_lowest_form_eV": {"r²SCAN": 2.03}}, {"hop": 4, "between_forms": ["E", "H"], "atoms_that_move_A": [["N", 2.7]], "N_at_the_top": {"height_A": -1.21, "neighbours_A": {"Ru": [1.91, 1.97], "Al": [1.93, 2.16, 2.32]}, "next_atom_beyond_those_A": 2.46, "Voronoi_volume_A3": 9.8, "Bader_charge_e": -1.64, "moment_muB": 0.02}, "top_over_its_two_ends_eV": {"r²SCAN": [1.17, 0.78]}, "top_over_the_lowest_form_eV": {"r²SCAN": 2.04}}], "lowest_route_along_[001]": {"hops_in_a_repeat": 17, "repeat_A": {"[001]": 14.91, "[1-10]": 8.44}, "highest_hop": 4, "migration_barrier_eV": {"r²SCAN": 2.04, "PBEsol": 1.84, "RPBE": 1.93}}, "lowest_route_along_[1-10]": {"hops_in_a_repeat": 17, "repeat_A": {"[001]": 14.91, "[1-10]": 8.44}, "highest_hop": 4, "migration_barrier_eV": {"r²SCAN": 2.04, "PBEsol": 1.84, "RPBE": 1.93}}}], "result": {"in the perfect crystal": {"migration_barrier_eV": {"r²SCAN": 1.97, "PBEsol": 1.8, "RPBE": 1.64}}, "along [001]": {"migration_barrier_eV": {"r²SCAN": 2.04, "PBEsol": 1.84, "RPBE": 1.93}}, "along [1-10]": {"migration_barrier_eV": {"r²SCAN": 2.04, "PBEsol": 1.84, "RPBE": 1.93}}, "segregation_energy_eV_negative_if_bound": {"r²SCAN": -1.53, "PBEsol": -1.38, "RPBE": -1.49}, "easiest_top_over_the_lowest_state_in_the_perfect_crystal_eV": {"r²SCAN": 0.51, "PBEsol": 0.46, "RPBE": 0.44}, "easiest_direction_less_the_perfect_crystal_eV": {"r²SCAN": 0.06, "PBEsol": 0.04, "RPBE": 0.29}, "agreement": "In r²SCAN and RPBE the migration barrier is higher along the interface. In PBEsol the difference is within 0.05 eV of zero. They span 0.25 eV, or 86% of the largest.", "with_the_segregation_energy_counted": {"about": "That difference plus the segregation energy is the change in the activation energy of the flux that this defect carries, while it's dilute and in equilibrium with the perfect crystal. A strongly bound one soon fills its sites, and then gains less. Another defect may carry more.", "easiest_direction_less_the_perfect_crystal_eV": {"r²SCAN": -1.47, "PBEsol": -1.34, "RPBE": -1.2}, "agreement": "The methods agree on the sign. In r²SCAN, PBEsol and RPBE that flux has a lower activation energy along the interface. They span 0.27 eV, or 18% of the largest."}, "log10_rates": {"about": "The common logarithm of (kT/h) exp(−E/kT), per second, with that migration barrier as E. The prefactor is assumed, and entropies and correlation are left out, so it may be off by a few powers of ten. It's for a defect that is already there.", "at_100_C": {"easiest direction": {"r²SCAN": -14.7, "PBEsol": -12.0, "RPBE": -13.2, "spread": 2.7}, "perfect crystal": {"r²SCAN": -13.7, "PBEsol": -11.4, "RPBE": -9.3, "spread": 4.4}}, "at_400_C": {"easiest direction": {"r²SCAN": -2.1, "PBEsol": -0.6, "RPBE": -1.3, "spread": 1.5}, "perfect crystal": {"r²SCAN": -1.6, "PBEsol": -0.3, "RPBE": 0.9, "spread": 2.5}}}}, "structures": {"of": "N as an interstitial, at the interface, relaxed in r²SCAN", "cell_A": [[0.0, 8.4365, 0.0], [-14.9137, 0.0, 0.0], [-0.4803, -0.4658, 24.4985]], "interface_at_z_A": 12.25, "symbols": "Ru Al Ru Al Ru Al Ru Al Ru Al Ru Al Ru Al Ru Al Ru Al Ru Al Si Si Si Si Si Si O O O O O O O O O O O O Ru Al Ru Al Ru Al Ru Al Ru Al Ru Al Ru Al Ru Al Ru Al Ru Al Ru Al Ru Al Ru Al Ru Al Ru Al Ru Al Ru Al Ru Al Ru Al Ru Al Ru Al Ru Al Ru Al Ru Al Ru Al Ru Al Ru Al Ru Al Ru Al Ru Al Ru Al Ru Al Ru Al Ru Al Ru Al Ru Al Ru Al Ru Al Ru Al Ru Al Ru Al Ru Al Ru Al Ru Al Ru Al Ru Al Ru Al Ru Al Ru Al Ru Al O O O O O O O O O O O O Si Si Si Si Si Si O O O O O O O O O O O O Si Si Si Si Si Si O O O O O O O O O O O O Si Si Si Si Si Si O O O O O O O O O O O O Si Si Si Si Si Si O O O O O O O O O O O O Ru Ru Ru Al Al Al Al Al Ru Ru Al Ru N", "lowest_form_A": [[2.06, -0.82, 23.58], [3.82, -7.45, 23.64], [2.19, -5.2, 23.88], [3.66, -2.78, 23.63], [5.43, -0.89, 23.56], [6.61, -6.88, 23.72], [4.87, -5.05, 23.5], [6.68, -3.21, 23.64], [8.08, -0.75, 23.67], [9.74, -7.26, 23.38], [8.36, -5.07, 23.51], [9.58, -2.79, 23.76], [11.22, -0.86, 23.61], [12.68, -7.21, 23.81], [11.17, -5.09, 23.8], [12.56, -3.02, 23.34], [14.09, -0.95, 23.8], [0.52, -7.18, 23.4], [14.11, -5.05, 23.71], [0.78, -3.08, 23.68], [0.29, -2.57, 21.15], [5.18, -2.75, 21.06], [10.23, -2.83, 21.06], [2.67, -6.99, 21.08], [7.71, -7.05, 21.05], [12.63, -6.87, 21.21], [1.59, -2.43, 22.08], [6.38, -2.33, 22.07], [11.56, -2.48, 21.91], [3.97, -6.7, 22.0], [8.97, -6.5, 21.9], [13.91, -6.81, 22.22], [4.13, -3.53, 22.04], [9.16, -3.43, 22.13], [14.15, -3.05, 22.34], [6.81, -7.83, 22.19], [11.47, -7.27, 22.32], [1.57, -7.72, 22.04], [2.66, -6.62, 1.05], [4.27, -4.56, 1.31], [2.7, -2.5, 1.18], [4.17, -0.38, 1.16], [5.65, -6.7, 1.18], [7.14, -4.59, 1.16], [5.67, -2.47, 1.14], [7.13, -0.36, 1.25], [8.67, -6.71, 1.1], [10.07, -4.56, 1.24], [8.61, -2.47, 1.18], [10.15, -0.38, 1.2], [11.58, -6.67, 1.18], [13.18, -4.61, 1.29], [11.67, -2.52, 1.11], [13.05, -0.32, 1.27], [14.67, -6.73, 1.2], [1.09, -4.54, 1.32], [14.57, -2.42, 1.14], [1.26, -0.37, 1.26], [2.68, -4.58, 3.34], [4.19, -2.48, 3.31], [2.71, -0.37, 3.31], [4.15, -6.68, 3.31], [5.69, -4.6, 3.34], [7.12, -2.46, 3.3], [5.65, -0.36, 3.3], [7.18, -6.71, 3.28], [8.62, -4.57, 3.28], [10.17, -2.48, 3.26], [8.65, -0.38, 3.31], [10.1, -6.68, 3.3], [11.63, -4.59, 3.3], [13.11, -2.47, 3.31], [11.61, -0.36, 3.31], [13.12, -6.7, 3.3], [14.61, -4.59, 3.37], [1.18, -2.47, 3.32], [14.62, -0.37, 3.3], [1.22, -6.7, 3.32], [2.68, -2.45, 5.46], [4.21, -0.36, 5.42], [2.68, -6.72, 5.46], [4.12, -4.59, 5.4], [5.66, -2.5, 5.45], [7.13, -0.36, 5.41], [5.67, -6.68, 5.45], [7.2, -4.58, 5.4], [8.66, -2.46, 5.38], [10.15, -0.35, 5.42], [8.64, -6.69, 5.42], [10.14, -4.58, 5.36], [11.64, -2.46, 5.4], [13.13, -0.35, 5.38], [11.62, -6.69, 5.4], [13.1, -4.58, 5.44], [14.6, -2.48, 5.43], [1.15, -0.37, 5.4], [14.63, -6.69, 5.43], [1.23, -4.58, 5.46], [2.64, -0.35, 7.54], [4.16, -6.7, 7.55], [2.75, -4.6, 7.69], [4.16, -2.48, 7.55], [5.6, -0.37, 7.65], [7.17, -6.71, 7.54], [5.68, -4.59, 7.5], [7.2, -2.43, 7.44], [8.64, -0.33, 7.5], [10.17, -6.68, 7.54], [8.65, -4.58, 7.53], [10.16, -2.43, 7.47], [11.7, -0.35, 7.5], [13.1, -6.66, 7.46], [11.57, -4.56, 7.51], [13.11, -2.47, 7.57], [14.64, -0.35, 7.58], [1.17, -6.66, 7.58], [14.61, -4.58, 7.53], [1.14, -2.51, 7.5], [2.68, -6.67, 9.78], [4.43, -6.84, 11.97], [2.54, -2.58, 9.65], [4.09, -2.44, 11.64], [5.64, -6.76, 9.67], [7.14, -5.94, 11.55], [5.79, -2.37, 9.6], [9.99, -1.75, 11.6], [8.68, -6.61, 9.73], [10.16, -4.58, 9.67], [7.08, -4.49, 9.54], [10.2, -0.22, 9.44], [11.77, -6.65, 9.76], [13.06, -4.47, 9.46], [11.52, -2.41, 9.77], [13.12, -0.43, 9.69], [14.51, -6.73, 9.7], [0.98, -4.65, 9.65], [14.62, -2.48, 9.8], [7.37, -0.28, 9.65], [1.37, -3.74, 12.9], [7.39, -4.24, 12.67], [12.63, -4.46, 12.66], [4.66, -8.2, 13.14], [10.12, -8.53, 12.62], [0.44, -0.44, 12.81], [2.94, -1.72, 12.95], [8.57, -1.89, 12.95], [13.11, -1.81, 13.17], [5.81, -6.01, 12.91], [10.38, -5.84, 13.09], [-0.02, -6.03, 13.0], [3.68, -0.7, 13.99], [9.11, -0.62, 13.82], [14.09, -0.77, 13.85], [6.45, -4.85, 13.85], [11.44, -4.85, 13.76], [0.84, -4.91, 13.89], [-0.09, -4.1, 14.94], [5.35, -3.88, 14.48], [10.71, -3.52, 14.32], [2.57, -8.25, 14.74], [8.03, -7.97, 14.33], [13.22, -7.91, 14.34], [4.59, -1.47, 15.1], [9.92, -1.16, 15.1], [-0.12, -1.41, 15.16], [7.38, -5.49, 15.01], [12.2, -5.56, 14.99], [1.99, -5.68, 14.77], [0.25, -2.81, 15.85], [5.24, -2.8, 15.7], [10.43, -2.61, 15.63], [2.57, -6.91, 15.65], [7.8, -6.94, 15.58], [12.8, -6.93, 15.56], [1.83, -2.76, 16.22], [6.74, -2.58, 16.27], [11.81, -2.41, 16.44], [4.09, -6.65, 16.16], [9.18, -6.78, 16.4], [14.13, -6.57, 16.4], [4.29, -3.36, 16.88], [9.28, -3.24, 16.59], [14.31, -2.98, 17.2], [6.6, -7.46, 16.53], [11.71, -7.58, 16.56], [1.67, -7.22, 16.95], [2.81, -3.05, 17.47], [7.86, -3.03, 17.36], [12.77, -2.89, 17.64], [5.19, -7.13, 17.27], [10.35, -7.3, 17.39], [0.19, -7.06, 17.57], [2.28, -4.35, 18.26], [7.44, -4.41, 18.09], [12.32, -4.35, 18.13], [4.76, -8.5, 18.02], [9.92, -8.68, 18.08], [14.56, -8.45, 18.18], [2.83, -1.78, 18.46], [7.94, -1.88, 18.48], [12.7, -1.82, 18.85], [5.34, -5.94, 18.35], [10.56, -6.2, 18.56], [0.23, -5.96, 18.75], [3.8, -0.69, 19.17], [8.9, -0.8, 19.2], [13.68, -0.65, 19.38], [6.34, -4.96, 19.16], [11.36, -5.0, 19.25], [1.26, -4.89, 19.39], [0.39, -3.68, 20.0], [5.56, -3.72, 19.82], [10.38, -3.87, 19.83], [2.93, -7.92, 19.8], [8.02, -8.04, 19.81], [12.75, -7.98, 20.06], [4.62, -1.4, 20.36], [9.71, -1.45, 20.41], [-0.21, -1.2, 20.5], [7.0, -5.77, 20.38], [12.28, -5.48, 20.5], [2.09, -5.57, 20.58], [8.68, -2.45, 9.58], [3.9, -0.42, 9.73], [1.29, -0.4, 9.66], [13.48, -5.83, 11.76], [10.19, -6.89, 11.71], [0.91, -7.32, 11.86], [12.93, -2.77, 11.74], [7.36, -2.67, 11.74], [2.77, -4.6, 11.42], [5.71, -0.67, 11.47], [1.3, -2.12, 11.97], [4.51, -4.53, 9.76], [2.6, -6.52, 11.93]], "top_of_the_easiest_route_A": [[2.06, -0.82, 23.58], [3.82, -7.45, 23.64], [2.19, -5.2, 23.88], [3.66, -2.78, 23.63], [5.43, -0.89, 23.56], [6.61, -6.88, 23.72], [4.87, -5.05, 23.5], [6.68, -3.21, 23.64], [8.08, -0.75, 23.67], [9.74, -7.26, 23.38], [8.36, -5.07, 23.51], [9.58, -2.79, 23.76], [11.22, -0.86, 23.61], [12.68, -7.21, 23.81], [11.17, -5.09, 23.8], [12.56, -3.02, 23.34], [14.09, -0.95, 23.8], [0.52, -7.18, 23.4], [14.11, -5.05, 23.71], [0.78, -3.08, 23.68], [0.29, -2.57, 21.15], [5.18, -2.75, 21.06], [10.23, -2.83, 21.06], [2.67, -6.99, 21.08], [7.71, -7.05, 21.05], [12.63, -6.87, 21.21], [1.59, -2.43, 22.08], [6.38, -2.33, 22.07], [11.56, -2.48, 21.91], [3.97, -6.7, 22.0], [8.97, -6.5, 21.9], [13.91, -6.81, 22.22], [4.13, -3.53, 22.04], [9.16, -3.43, 22.13], [14.15, -3.05, 22.34], [6.81, -7.83, 22.19], [11.47, -7.27, 22.32], [1.57, -7.72, 22.04], [2.66, -6.61, 1.05], [4.27, -4.54, 1.31], [2.69, -2.5, 1.18], [4.17, -0.38, 1.16], [5.65, -6.7, 1.18], [7.14, -4.58, 1.16], [5.67, -2.46, 1.14], [7.13, -0.36, 1.26], [8.67, -6.71, 1.1], [10.07, -4.55, 1.24], [8.61, -2.46, 1.18], [10.15, -0.37, 1.2], [11.58, -6.66, 1.18], [13.17, -4.6, 1.29], [11.67, -2.51, 1.11], [13.05, -0.32, 1.28], [14.67, -6.72, 1.19], [1.09, -4.53, 1.32], [14.57, -2.41, 1.14], [1.26, -0.36, 1.26], [2.67, -4.57, 3.33], [4.18, -2.47, 3.31], [2.7, -0.36, 3.31], [4.15, -6.67, 3.29], [5.69, -4.58, 3.32], [7.12, -2.44, 3.3], [5.64, -0.35, 3.3], [7.17, -6.69, 3.27], [8.63, -4.56, 3.27], [10.16, -2.47, 3.26], [8.65, -0.36, 3.32], [10.11, -6.67, 3.29], [11.62, -4.57, 3.3], [13.11, -2.45, 3.32], [11.6, -0.34, 3.31], [13.12, -6.69, 3.29], [14.6, -4.57, 3.37], [1.18, -2.46, 3.31], [14.62, -0.35, 3.3], [1.21, -6.68, 3.31], [2.68, -2.43, 5.46], [4.2, -0.34, 5.43], [2.66, -6.71, 5.43], [4.12, -4.57, 5.38], [5.66, -2.46, 5.44], [7.13, -0.34, 5.42], [5.66, -6.66, 5.41], [7.21, -4.55, 5.38], [8.66, -2.43, 5.39], [10.14, -0.33, 5.44], [8.66, -6.66, 5.39], [10.13, -4.55, 5.37], [11.62, -2.43, 5.41], [13.13, -0.33, 5.39], [11.62, -6.66, 5.4], [13.09, -4.55, 5.43], [14.6, -2.45, 5.44], [1.16, -0.35, 5.41], [14.61, -6.66, 5.42], [1.22, -4.55, 5.44], [2.66, -0.35, 7.59], [4.12, -6.68, 7.44], [2.74, -4.57, 7.67], [4.16, -2.47, 7.54], [5.6, -0.37, 7.72], [7.22, -6.66, 7.44], [5.68, -4.55, 7.45], [7.18, -2.4, 7.46], [8.62, -0.3, 7.52], [10.16, -6.64, 7.52], [8.64, -4.53, 7.53], [10.15, -2.39, 7.49], [11.7, -0.31, 7.5], [13.11, -6.63, 7.49], [11.56, -4.52, 7.51], [13.11, -2.42, 7.56], [14.64, -0.33, 7.59], [1.17, -6.63, 7.52], [14.61, -4.54, 7.51], [1.16, -2.47, 7.53], [2.65, -6.59, 9.75], [4.37, -6.77, 12.14], [2.63, -2.52, 9.7], [3.98, -2.7, 11.77], [5.68, -6.64, 9.39], [7.1, -6.0, 11.55], [5.72, -2.31, 9.73], [10.04, -1.73, 11.6], [8.66, -6.55, 9.69], [10.15, -4.51, 9.68], [7.04, -4.41, 9.55], [10.19, -0.19, 9.44], [11.74, -6.6, 9.77], [13.07, -4.45, 9.46], [11.55, -2.36, 9.76], [13.12, -0.34, 9.69], [14.58, -6.66, 9.67], [0.98, -4.52, 9.62], [14.61, -2.41, 9.79], [7.36, -0.22, 9.8], [1.34, -3.92, 12.78], [7.47, -4.32, 12.74], [12.64, -4.48, 12.65], [4.43, -8.26, 13.15], [10.12, -8.5, 12.61], [0.42, -0.45, 12.8], [2.82, -1.91, 13.06], [8.71, -1.96, 13.0], [13.11, -1.84, 13.18], [5.84, -6.04, 12.99], [10.37, -5.81, 13.1], [-0.05, -6.14, 13.0], [3.56, -0.82, 14.04], [9.17, -0.63, 13.83], [14.09, -0.8, 13.86], [6.5, -4.89, 13.92], [11.45, -4.86, 13.77], [0.83, -5.01, 13.86], [-0.05, -4.14, 14.89], [5.38, -3.92, 14.54], [10.75, -3.53, 14.36], [2.47, -8.37, 14.84], [8.06, -8.02, 14.35], [13.22, -7.96, 14.38], [4.56, -1.52, 15.11], [10.0, -1.14, 15.12], [-0.11, -1.46, 15.15], [7.41, -5.53, 15.08], [12.21, -5.59, 14.99], [1.98, -5.78, 14.74], [0.28, -2.86, 15.84], [5.25, -2.83, 15.73], [10.46, -2.6, 15.65], [2.56, -6.99, 15.68], [7.82, -6.99, 15.62], [12.82, -6.95, 15.58], [1.85, -2.8, 16.21], [6.74, -2.56, 16.29], [11.84, -2.41, 16.47], [4.09, -6.72, 16.14], [9.2, -6.84, 16.42], [14.16, -6.57, 16.4], [4.3, -3.38, 16.92], [9.29, -3.21, 16.59], [14.33, -3.04, 17.18], [6.61, -7.52, 16.54], [11.75, -7.58, 16.62], [1.68, -7.2, 17.01], [2.82, -3.07, 17.48], [7.87, -3.03, 17.36], [12.8, -2.92, 17.65], [5.2, -7.16, 17.26], [10.37, -7.32, 17.42], [0.19, -7.06, 17.59], [2.28, -4.36, 18.27], [7.45, -4.41, 18.1], [12.33, -4.37, 18.13], [4.76, -8.51, 18.03], [9.96, -8.71, 18.11], [14.55, -8.46, 18.18], [2.82, -1.79, 18.47], [7.95, -1.88, 18.49], [12.75, -1.85, 18.86], [5.36, -5.95, 18.31], [10.55, -6.21, 18.59], [0.21, -5.96, 18.78], [3.79, -0.7, 19.17], [8.91, -0.8, 19.22], [13.69, -0.66, 19.39], [6.34, -4.97, 19.15], [11.36, -5.0, 19.26], [1.25, -4.89, 19.4], [0.38, -3.68, 20.0], [5.56, -3.72, 19.82], [10.38, -3.86, 19.82], [2.93, -7.93, 19.8], [8.03, -8.03, 19.81], [12.74, -7.98, 20.06], [4.61, -1.4, 20.37], [9.71, -1.44, 20.44], [-0.2, -1.18, 20.51], [6.99, -5.78, 20.37], [12.28, -5.48, 20.51], [2.08, -5.57, 20.59], [8.66, -2.39, 9.6], [3.9, -0.26, 9.81], [1.3, -0.37, 9.7], [13.4, -5.89, 11.72], [10.17, -6.85, 11.71], [0.84, -7.36, 11.8], [12.94, -2.78, 11.74], [7.5, -2.77, 11.82], [2.72, -4.96, 11.46], [5.72, -1.01, 11.69], [1.25, -2.2, 11.94], [4.48, -4.49, 9.71], [5.72, -7.59, 11.04]]}, "notes_on_the_results": {"doubts": ["For N as an interstitial, at the interface: in r²SCAN, the cell without the defect is magnetic, which may be an artefact.", "For N as an interstitial, at the interface: the final single point at its lowest form is magnetic, which lowers it by 0.15 eV in r²SCAN, and it wasn't relaxed in that state.", "For N as an interstitial, at the interface: the final single point at its highest point along [001] is magnetic, which lowers it by 0.12 eV in r²SCAN, and it wasn't relaxed in that state.", "For N as an interstitial, at the interface: the final single point at its highest point along [1-10] is magnetic, which lowers it by 0.12 eV in r²SCAN, and it wasn't relaxed in that state."]}, "run_times": ["search for forms and paths on the learned potential PET-MAD (235 atoms): 15,556 s on 16 vCPUs (AMD EPYC).", "r²SCAN relaxations of forms, paths and saddles in the DFT code, 52 runs (235 atoms): 132 to 3,022 s each on 16 vCPUs (AMD EPYC, AMD EPYC 9755, Intel Xeon, Intel Xeon 6975P-C).", "search for forms and paths on the learned potential PET-MAD, 15 runs (129 to 235 atoms): 3 to 2,917 s each on 8 vCPUs (AMD EPYC, Intel Xeon).", "r²SCAN single point, with a search for lower electronic states, in the DFT code, 15 runs (234 to 235 atoms): 158 to 283 s each on one H100.", "PBEsol stresses of the perfect crystal, for its lattice, in the DFT code (2 atoms): 5 s on 16 vCPUs (AMD EPYC).", "PBEsol single point, with a search for lower electronic states, in the DFT code, 4 runs (234 to 235 atoms): 31 to 37 s each on one H100.", "RPBE stresses of the perfect crystal, for its lattice, in the DFT code (2 atoms): 5 s on 16 vCPUs (AMD EPYC).", "RPBE single point, with a search for lower electronic states, in the DFT code, 4 runs (234 to 235 atoms): 42 to 62 s each on one H100.", "r²SCAN relaxations of forms, paths and saddles in the DFT code, 3 runs (129 atoms): 293 to 2,315 s each on 8 vCPUs (AMD EPYC, Intel Xeon).", "r²SCAN single point, with a search for lower electronic states, in the DFT code, 4 runs (128 to 129 atoms): 397 to 534 s each on 16 vCPUs (AMD EPYC, Intel Xeon).", "PBEsol single point, with a search for lower electronic states, in the DFT code, 3 runs (128 to 129 atoms): 121 to 294 s each on 16 vCPUs (AMD EPYC, Intel Xeon).", "RPBE single point, with a search for lower electronic states, in the DFT code, 3 runs (128 to 129 atoms): 146 to 567 s each on 16 vCPUs (AMD EPYC, Intel Xeon)."]}